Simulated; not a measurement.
{"series": "Light impurities in TiN, at N vacancies", "what_changes": "the guest", "about": "These values are gathered from the members' own records, and the series may have further members that aren't given here. A pair of members is compared in the methods that have both. The methods disagree on it if two put it in opposite orders, each by more than any stated margin, and it's otherwise too close to tell if one is within that margin. Signs are counted likewise. A percentage is null where the mean size is within the margin. Agreement between methods doesn't show that they're right.", "quantities": [{"quantity": "the static solution energy from the guest's element, with the removed atom going to its own pure element, in eV", "methods_and_checks": ["Calculated in VASP, in an ideal crystal, at r²SCAN's structures, which began from learned potentials' searches. The other methods are single points. We found no sound measurement for this sort of guest and host, so these values are unchecked."], "members": [{"member": "H", "note": "The guest's element is taken as H₂ gas.", "r²SCAN": 2.66, "r²SCAN+rVV10": 2.8, "PBEsol": 2.27, "RPBE": 1.91}, {"member": "He", "note": "The guest's element is taken as He gas.", "r²SCAN": 6.54, "r²SCAN+rVV10": 6.73, "PBEsol": 6.11, "RPBE": 5.65}, {"member": "B", "note": "The guest's element is taken as α-rhombohedral B.", "r²SCAN": 2.57, "r²SCAN+rVV10": 2.73, "PBEsol": 2.79, "RPBE": 1.95}, {"member": "C", "note": "The guest's element is taken as diamond, which is not its standard state.", "r²SCAN": 1.55, "r²SCAN+rVV10": 1.7, "PBEsol": 1.83, "RPBE": 1.06}, {"member": "O", "note": "The guest's element is taken as O₂ gas.", "r²SCAN": -1.62, "r²SCAN+rVV10": -1.57, "PBEsol": -1.52, "RPBE": -1.63}, {"member": "F", "note": "The guest's element is taken as F₂ gas.", "r²SCAN": -0.29, "r²SCAN+rVV10": -0.17, "PBEsol": -0.13, "RPBE": -0.56}, {"member": "P", "note": "The guest's element is taken as P₂ gas, which is not its standard state. Its own record lists a doubt.", "r²SCAN": 3.52, "r²SCAN+rVV10": 3.53, "PBEsol": 3.29, "RPBE": 2.99}, {"member": "S", "note": "The guest's element is taken as S₂ gas, which is not its standard state. Its own record lists a doubt.", "r²SCAN": 2.75, "r²SCAN+rVV10": 2.75, "PBEsol": 2.5, "RPBE": 2.31}, {"member": "Cl", "note": "The guest's element is taken as Cl₂ gas. Its own record lists a doubt.", "r²SCAN": 4.47, "r²SCAN+rVV10": 4.49, "PBEsol": 4.31, "RPBE": 4.06}, {"member": "Ar", "note": "The guest's element is taken as Ar gas. Its own record lists a doubt.", "r²SCAN": 11.22, "r²SCAN+rVV10": 11.27, "PBEsol": 10.66, "RPBE": 10.47}, {"member": "Br", "note": "The guest's element is taken as Br₂ gas, which is not its standard state. Its own record lists a doubt.", "r²SCAN": 6.96, "r²SCAN+rVV10": 6.98, "PBEsol": 6.62, "RPBE": 6.37}, {"member": "I", "note": "The guest's element is taken as I₂ gas, which is not its standard state. Its own record lists a doubt.", "r²SCAN": 11.53, "r²SCAN+rVV10": 11.53, "PBEsol": 10.8, "RPBE": 10.42}], "agreement": {"margin": 0.03, "all methods": {"on_each_member's_sign": {"agree": 12, "disagree": 0}, "on_each_pair's_order": {"agree": 62, "disagree": 4}}, "r²SCAN+rVV10 against r²SCAN": {"on_each_member's_sign": {"agree": 12, "disagree": 0}, "on_each_pair's_order": {"agree": 64, "disagree": 1, "too_close_to_tell": 1}, "mean_difference": 0.0758, "mean_absolute_difference_as_percent_of_the_mean_size": 1.6, "mean_absolute_difference_in_changes_between_members_as_percent_of_their_mean_size": 1.7}, "PBEsol against r²SCAN": {"on_each_member's_sign": {"agree": 12, "disagree": 0}, "on_each_pair's_order": {"agree": 64, "disagree": 2}, "mean_difference": -0.194, "mean_absolute_difference_as_percent_of_the_mean_size": 6.9, "mean_absolute_difference_in_changes_between_members_as_percent_of_their_mean_size": 8.1}, "RPBE against r²SCAN": {"on_each_member's_sign": {"agree": 12, "disagree": 0}, "on_each_pair's_order": {"agree": 64, "disagree": 2}, "mean_difference": -0.572, "mean_absolute_difference_as_percent_of_the_mean_size": 12.3, "mean_absolute_difference_in_changes_between_members_as_percent_of_their_mean_size": 7.1}}}, {"quantity": "the static binding energy of an interstitial guest to the vacancy, positive where they attract, in eV", "methods_and_checks": ["Calculated in VASP, in an ideal crystal, at r²SCAN's structures, which began from learned potentials' searches. The other methods are single points. We found no sound measurement for this sort of guest and host, so these values are unchecked."], "members": [{"member": "H", "r²SCAN": 2.83, "r²SCAN+rVV10": 2.86, "PBEsol": 2.79, "RPBE": 2.66}, {"member": "He", "r²SCAN": 1.56, "r²SCAN+rVV10": 1.58, "PBEsol": 1.71, "RPBE": 1.55}, {"member": "B", "r²SCAN": 5.83, "r²SCAN+rVV10": 5.93, "PBEsol": 4.75, "RPBE": 4.86}, {"member": "C", "r²SCAN": 7.12, "r²SCAN+rVV10": 7.25, "PBEsol": 6.74, "RPBE": 6.34}, {"member": "O", "r²SCAN": 6.65, "r²SCAN+rVV10": 6.76, "PBEsol": 6.57, "RPBE": 6.09}, {"member": "F", "r²SCAN": 5.67, "r²SCAN+rVV10": 5.72, "PBEsol": 5.7, "RPBE": 5.43}, {"member": "P", "note": "Its own record lists a doubt.", "r²SCAN": 6.97, "r²SCAN+rVV10": 7.11, "PBEsol": 6.73, "RPBE": 6.24}, {"member": "S", "note": "Its own record lists a doubt.", "r²SCAN": 7.04, "r²SCAN+rVV10": 7.17, "PBEsol": 6.79, "RPBE": 6.3}, {"member": "Cl", "note": "Its own record lists a doubt.", "r²SCAN": 7.02, "r²SCAN+rVV10": 7.15, "PBEsol": 6.71, "RPBE": 6.25}, {"member": "Ar", "note": "Its own record lists a doubt.", "r²SCAN": 6.62, "r²SCAN+rVV10": 6.75, "PBEsol": 6.34, "RPBE": 5.88}, {"member": "Br", "note": "Its own record lists a doubt.", "r²SCAN": 6.91, "r²SCAN+rVV10": 7.04, "PBEsol": 6.64, "RPBE": 6.16}, {"member": "I", "note": "Its own record lists a doubt.", "r²SCAN": 6.52, "r²SCAN+rVV10": 6.65, "PBEsol": 6.25, "RPBE": 5.81}], "agreement": {"margin": 0.03, "all methods": {"on_each_member's_sign": {"agree": 12, "disagree": 0}, "on_each_pair's_order": {"agree": 59, "disagree": 2, "too_close_to_tell": 5}}, "r²SCAN+rVV10 against r²SCAN": {"on_each_member's_sign": {"agree": 12, "disagree": 0}, "on_each_pair's_order": {"agree": 64, "disagree": 0, "too_close_to_tell": 2}, "mean_difference": 0.103, "mean_absolute_difference_as_percent_of_the_mean_size": 1.7, "mean_absolute_difference_in_changes_between_members_as_percent_of_their_mean_size": 2.6}, "PBEsol against r²SCAN": {"on_each_member's_sign": {"agree": 12, "disagree": 0}, "on_each_pair's_order": {"agree": 59, "disagree": 2, "too_close_to_tell": 5}, "mean_difference": -0.252, "mean_absolute_difference_as_percent_of_the_mean_size": 4.8, "mean_absolute_difference_in_changes_between_members_as_percent_of_their_mean_size": 17.5}, "RPBE against r²SCAN": {"on_each_member's_sign": {"agree": 12, "disagree": 0}, "on_each_pair's_order": {"agree": 62, "disagree": 1, "too_close_to_tell": 3}, "mean_difference": -0.598, "mean_absolute_difference_as_percent_of_the_mean_size": 10.1, "mean_absolute_difference_in_changes_between_members_as_percent_of_their_mean_size": 18.0}}}]}